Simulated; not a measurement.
{"formula": "Li4FeSbPo2O12", "space_group": "P1", "property": "magnetic ground state among collinear orders", "method": {"name": "r²SCAN", "program": "dft", "known_error": "On insulators without a U in our tests, it told rightly whether a magnet has a net moment or is an antiferromagnet in 124 of 135, missed measured ordered moments by 0.4 μB on average, and gave an order to 9 of 22 that really have none."}, "notes": ["The moments are spins alone, and a site's is that within a sphere whose radius is about 0.4 of its atom's shortest bond.", "A label such as O4 counts that element's sites, in the structure's order.", "The values with spin–orbit coupling rest on a further run, with no atom moved and the spins started along c. All the others leave it out.", "Nearly all the compounds of Po from which the hull is built are copies of like elements' compounds, so a missing competing phase is likelier than usual."], "caution": "Some of these results are doubtful; see the notes after them.", "values": {"magnetic_order": "antiferromagnetic", "kind_of_order_is_decided_in_this_method": true, "net_moment_μB_per_formula_unit": 0.0, "site_moments_μB": {"Fe": [3.67, -3.67], "O4": [0.06, -0.06], "O6": [0.07, -0.07], "O7": [0.05, -0.05], "O11": [0.06, -0.06]}, "with_spin_orbit": {"sizes_of_spin_moments_μB": {"Fe": 3.67}}, "without_it_on_the_same_k_points": {"sizes_of_spin_moments_μB": {"Fe": 3.67}}, "list_of_orders": [{"order": "spins opposed in all of the Fe–Fe pairs at 5.18 Å, all at 5.50 Å and none at 7.56 Å", "energy_meV_per_magnetic_atom": -65}, {"order": "the ground state's order (spins opposed in all of the Fe–Fe pairs at 5.18 Å, all at 5.50 Å and all at 7.56 Å)", "energy_meV_per_magnetic_atom": -65}, {"order": "spins opposed in none of the Fe–Fe pairs at 5.18 Å, all at 5.50 Å and none at 7.56 Å", "energy_meV_per_magnetic_atom": -32}, {"order": "spins opposed in none of the Fe–Fe pairs at 5.18 Å, all at 5.50 Å and all at 7.56 Å", "energy_meV_per_magnetic_atom": -32}, {"order": "parallel spins", "energy_meV_per_magnetic_atom": 0}]}, "structure": {"cell": {"a": 5.18, "b": 5.494, "c": 7.573, "alpha": 94.58, "beta": 89.84, "gamma": 90.09}, "sites": [["Li", "1a", 0, 0, 0], ["Li", "1a", 0.0041, 0.9866, 0.5357], ["Li", "1a", 0.5033, 0.5281, 0.9987], ["Li", "1a", 0.5077, 0.5204, 0.5306], ["Fe", "1a", 0.5027, 0.9451, 0.8012], ["Sb", "1a", 0.0039, 0.4325, 0.3001], ["Po", "1a", 0.0044, 0.4362, 0.8006], ["Po", "1a", 0.5023, 0.9371, 0.3013], ["O", "1a", 0.1492, 0.403, 0.5413], ["O", "1a", 0.1612, 0.103, 0.2372], ["O", "1a", 0.2068, 0.7436, 0.8741], ["O", "1a", 0.3154, 0.2359, 0.8761], ["O", "1a", 0.3279, 0.5944, 0.2367], ["O", "1a", 0.3718, 0.9025, 0.5512], ["O", "1a", 0.6379, 0.9082, 0.0541], ["O", "1a", 0.7004, 0.2487, 0.3917], ["O", "1a", 0.6736, 0.6141, 0.7542], ["O", "1a", 0.8183, 0.7321, 0.3892], ["O", "1a", 0.8261, 0.1003, 0.7535], ["O", "1a", 0.8578, 0.4125, 0.0623]], "relaxed_in": "r²SCAN", "starting_structure": "a guess, made by putting other elements into another crystal's structure, with its cell estimated from like compounds, by learned potentials and a fit to DFT's volumes"}, "ground_state": {"method": "r²SCAN", "program": "dft", "energy_above_hull_meV_per_atom": 97}, "notes_on_the_results": {"notes": ["By their coarse meshes of k-points, the list's energies can be several meV off.", "Spins are opposed in all of the Fe–Fe pairs at 5.18 Å and in all at 5.49 Å. The spins form alternating (1 −1 1) layers, 3.4 Å apart.", "This is the lowest state found from nine collinear starts. The list's distances and energies, per Fe, are from rougher runs with fewer k-points, on the structure relaxed from parallel spins. With the two compared states relaxed and with the full k-points, this state lies 78 meV per Fe below parallel spins. The order that is lowest in the list has no final run to set against this one, so the pattern of the opposed spins is in doubt. The list leaves out further states, from −22 up.", "The ground state's band edges weren't searched for again with spin–orbit coupling, so its gap with that may be too wide.", "Without a U, the gap in r²SCAN of a compound with moments on an open d shell can be several times too narrow."]}}